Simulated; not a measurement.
{"series": "Single impacts of Ar at 15 eV on Si(100), along the normal, aimed at a point 0.1 Å from the middle of the widest gap between the top atoms", "what_changes": "the surface's ending or coverage, and with it the atoms at the aim", "about": "These values are gathered from the members' own records, and the series may have further members that aren't given here. A pair of members is compared in the methods that have both. The methods disagree on it if two put it in opposite orders, each by more than any stated margin, and it's otherwise too close to tell if one is within that margin. Signs are counted likewise. A percentage is null where the mean size is within the margin. Agreement between methods doesn't show that they're right.", "quantities": [{"quantity": "the share of its energy that the projectile takes away, in %", "methods_and_checks": ["Each value is from one trajectory of a neutral atom into a slab at rest, by Born–Oppenheimer dynamics in VASP in the functional that is named. It hasn't been checked against measurements. The periodic cells are small, which can change what leaves and the damage. Such cells were tested against much larger ones with Ar, on a learned potential. Where either cell lost an atom off its top, both lost as many in about 70%. The counts of broken bonds differed by 28% of their mean. Bonds are judged by distance."], "members": [{"member": "Si(100)-(2×1), with one Br on each dimer atom", "note": "In r²SCAN: The Ar is reflected, and keeps 0.52 eV (3.5% of its energy). Nothing else leaves within 784 fs. No bond is left broken or new. Its own record lists a doubt.", "r²SCAN": 3.5}, {"member": "Si(100)-(2×1), with one Cl on each dimer atom", "note": "In r²SCAN: The Ar is reflected, and keeps 1.31 eV (8.7% of its energy). Nothing else leaves within 602 fs. Its own record lists a doubt.", "r²SCAN": 8.7}, {"member": "Si(100)-(2×1), with one F on each dimer atom", "note": "In r²SCAN: The Ar is reflected, and keeps 0.86 eV (5.7% of its energy). Nothing else leaves within 537 fs. Its own record lists a doubt.", "r²SCAN": 5.7}, {"member": "Si(100)-(2×1), with one H on each dimer atom", "note": "In r²SCAN: The Ar is reflected, and keeps 0.76 eV (5.1% of its energy). Nothing else leaves within 554 fs. No bond is left broken or new.", "r²SCAN": 5.1, "PBEsol": 5.9, "RPBE": 5.3}, {"member": "bare Si(100), with buckled dimers (p(2×2))", "note": "In r²SCAN: The Ar is reflected, and keeps 0.47 eV (3.1% of its energy). Nothing else leaves within 702 fs. No bond is left broken or new. Its own record lists a doubt.", "r²SCAN": 3.1}, {"member": "bare Si(100), with buckled dimers (p(2×2)), after adding 10.2 Cl per nm²", "note": "In r²SCAN: The Ar is reflected, and keeps 0.48 eV (3.2% of its energy). Nothing else leaves within 495 fs. Once relaxed, atoms of the slab that have moved by over 1 Å: 1 Cl (it began 1.1 Å beneath the host's top). The furthest move is 4.21 Å. Bonds between its remaining atoms that are broken: 1 Si–Cl and 1 Si–Si. New ones: 2 Si–Cl (2.21 to 2.24 Å).", "r²SCAN": 3.2}, {"member": "bare Si(100), with buckled dimers (p(2×2)), after adding 13.5 F per nm²", "note": "In r²SCAN: The Ar is reflected, and keeps 2.18 eV (14.6% of its energy). Nothing else leaves within 356 fs. No bond is left broken or new.", "r²SCAN": 14.6}]}, {"quantity": "the projectile's greatest depth beneath the top layer of Si atoms, in Å", "methods_and_checks": ["Each value is from one trajectory of a neutral atom into a slab at rest, by Born–Oppenheimer dynamics in VASP in the functional that is named. It hasn't been checked against measurements. That layer's height is the one above which the slab at rest has about one such atom per 30 Å²."], "members": [{"member": "Si(100)-(2×1), with one Br on each dimer atom", "note": "Its highest Si, which is bonded to 3 Si and 1 Br, lies 0.0 Å above that layer, and its highest atom of any kind 2.1 Å. Its own record lists a doubt.", "r²SCAN": 1.15}, {"member": "Si(100)-(2×1), with one Cl on each dimer atom", "note": "Its highest Si, which is bonded to 3 Si and 1 Cl, lies 0.0 Å above that layer, and its highest atom of any kind 1.9 Å. Its own record lists a doubt.", "r²SCAN": 1.16}, {"member": "Si(100)-(2×1), with one F on each dimer atom", "note": "Its highest Si, which is bonded to 3 Si and 1 F, lies 0.0 Å above that layer, and its highest atom of any kind 1.5 Å. Its own record lists a doubt.", "r²SCAN": 1.17}, {"member": "Si(100)-(2×1), with one H on each dimer atom", "note": "Its highest Si, which is bonded to 3 Si and 1 H, lies 0.0 Å above that layer, and its highest atom of any kind 1.4 Å.", "r²SCAN": 1.2, "PBEsol": 1.37, "RPBE": 1.22}, {"member": "bare Si(100), with buckled dimers (p(2×2))", "note": "Its highest Si, which is bonded to 3 Si, lies 0.0 Å above that layer, and its highest atom of any kind 0.0 Å. Its own record lists a doubt.", "r²SCAN": 1.49}, {"member": "bare Si(100), with buckled dimers (p(2×2)), after adding 10.2 Cl per nm²", "note": "Its highest Si, which is bonded to 1 Si and 3 Cl, lies 2.8 Å above that layer, and its highest atom of any kind 3.8 Å.", "r²SCAN": -3.05}, {"member": "bare Si(100), with buckled dimers (p(2×2)), after adding 13.5 F per nm²", "note": "Its highest Si, which is bonded to 2 Si and 2 F, lies 0.2 Å above that layer, and its highest atom of any kind 1.2 Å.", "r²SCAN": 1.58}]}, {"quantity": "the greatest kinetic energy of any of the slab's atoms, in eV", "methods_and_checks": ["Each value is from one trajectory of a neutral atom into a slab at rest, by Born–Oppenheimer dynamics in VASP in the functional that is named. It hasn't been checked against measurements."], "members": [{"member": "Si(100)-(2×1), with one Br on each dimer atom", "note": "Its own record lists a doubt.", "r²SCAN": 2.69}, {"member": "Si(100)-(2×1), with one Cl on each dimer atom", "note": "Its own record lists a doubt.", "r²SCAN": 2.77}, {"member": "Si(100)-(2×1), with one F on each dimer atom", "note": "Its own record lists a doubt.", "r²SCAN": 2.88}, {"member": "Si(100)-(2×1), with one H on each dimer atom", "r²SCAN": 3.07, "PBEsol": 3.89, "RPBE": 3.01}, {"member": "bare Si(100), with buckled dimers (p(2×2))", "note": "Its own record lists a doubt.", "r²SCAN": 3.55}, {"member": "bare Si(100), with buckled dimers (p(2×2)), after adding 10.2 Cl per nm²", "r²SCAN": 7.13}, {"member": "bare Si(100), with buckled dimers (p(2×2)), after adding 13.5 F per nm²", "r²SCAN": 2.24}]}, {"quantity": "the potential energy at the step with the greatest force on the projectile, in eV", "methods_and_checks": ["Single points in VASP on structures from one r²SCAN trajectory for each member, counted from the slab at rest and the projectile far away. All the methods share those structures, and what an impact leaves is partly chance, so their agreement doesn't make a jump between members a trend. No such energy has been checked against a measurement."], "members": [{"member": "Si(100)-(2×1), with one Br on each dimer atom", "note": "Its own record lists a doubt.", "r²SCAN": 9.13, "r²SCAN+rVV10": 8.92, "PBEsol": 8.3, "RPBE": 9.61}, {"member": "Si(100)-(2×1), with one Cl on each dimer atom", "note": "Its own record lists a doubt.", "r²SCAN": 9.37, "r²SCAN+rVV10": 9.17, "PBEsol": 8.53, "RPBE": 9.86, "HSE06": 9.46}, {"member": "Si(100)-(2×1), with one F on each dimer atom", "note": "Its own record lists a doubt.", "r²SCAN": 9.02, "r²SCAN+rVV10": 8.83, "PBEsol": 8.21, "RPBE": 9.38}, {"member": "Si(100)-(2×1), with one H on each dimer atom", "r²SCAN": 9.36, "r²SCAN+rVV10": 9.17, "PBEsol": 8.56, "RPBE": 9.82, "HSE06": 9.44}, {"member": "bare Si(100), with buckled dimers (p(2×2))", "note": "Its own record lists a doubt.", "r²SCAN": 9.28, "r²SCAN+rVV10": 9.09, "PBEsol": 8.46, "RPBE": 9.72}, {"member": "bare Si(100), with buckled dimers (p(2×2)), after adding 10.2 Cl per nm²", "r²SCAN": 8.17, "r²SCAN+rVV10": 8.06, "PBEsol": 7.6, "RPBE": 8.32}, {"member": "bare Si(100), with buckled dimers (p(2×2)), after adding 13.5 F per nm²", "r²SCAN": 10.0, "r²SCAN+rVV10": 9.79, "PBEsol": 8.88, "RPBE": 10.17}], "agreement": {"margin": 0.2, "all methods": {"on_each_member's_sign": {"agree": 7, "disagree": 0}, "on_each_pair's_order": {"agree": 16, "disagree": 0, "too_close_to_tell": 5}}, "r²SCAN+rVV10 against r²SCAN": {"on_each_member's_sign": {"agree": 7, "disagree": 0}, "on_each_pair's_order": {"agree": 16, "disagree": 0, "too_close_to_tell": 5}, "mean_difference": -0.186, "mean_absolute_difference_as_percent_of_the_mean_size": 2.0, "mean_absolute_difference_in_changes_between_members_as_percent_of_their_mean_size": 5.5}, "PBEsol against r²SCAN": {"on_each_member's_sign": {"agree": 7, "disagree": 0}, "on_each_pair's_order": {"agree": 16, "disagree": 0, "too_close_to_tell": 5}, "mean_difference": -0.827, "mean_absolute_difference_as_percent_of_the_mean_size": 9.0, "mean_absolute_difference_in_changes_between_members_as_percent_of_their_mean_size": 27.3}, "RPBE against r²SCAN": {"on_each_member's_sign": {"agree": 7, "disagree": 0}, "on_each_pair's_order": {"agree": 16, "disagree": 0, "too_close_to_tell": 5}, "mean_difference": 0.364, "mean_absolute_difference_as_percent_of_the_mean_size": 4.0, "mean_absolute_difference_in_changes_between_members_as_percent_of_their_mean_size": 27.1}, "HSE06 against r²SCAN": {"on_each_member's_sign": {"agree": 2, "disagree": 0}, "on_each_pair's_order": {"agree": 0, "disagree": 0, "too_close_to_tell": 1}, "mean_difference": 0.085, "mean_absolute_difference_as_percent_of_the_mean_size": 0.9, "mean_absolute_difference_in_changes_between_members_as_percent_of_their_mean_size": null}}}]}